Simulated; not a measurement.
{"formula": "FrK2Ag3Sb2", "space_group": "R-3m", "property": "band gap", "method": {"name": "HSE06, without phonons or spin–orbit coupling, but for the values that name the coupling", "program": "dft", "known_error": "In our tests on 80 compounds of Cu or Ag, HSE06 missed the measured gap by 0.35 eV on average, and was usually too narrow."}, "notes": ["HSE06's band edges were sought on its k-mesh, at points where the ground state's bands lie at or near their edges, and where its own levels pointed to a narrower gap. So a place that symmetry doesn't fix is usually taken from those bands, and is only rough.", "The change that spin–orbit coupling makes to the gap is from HSE06 made self-consistent with it.", "Coordinates of k are in the reciprocal axes of the conventional cell.", "The remaining notes are on the crystal's structure and ground state.", "Nearly all the compounds of Fr from which the hull is built are copies of like elements' compounds, so a missing competing phase is likelier than usual."], "structure": {"cell": {"a": 6.236, "c": 22.979}, "sites": [["Fr", "3a", 0, 0, 0], ["K", "6c", 0, 0, 0.4138], ["Ag", "9d", 0.5, 0, 0.5], ["Sb", "6c", 0, 0, 0.2546]], "relaxed_in": "r²SCAN+rVV10", "starting_structure": "a guess, made by putting other elements into another crystal's structure, with its cell estimated from like compounds, by learned potentials and a fit to DFT's volumes"}, "values": {"band_gap_eV": 1.54, "gap_type": "indirect", "valence_top_at": "near k = (0.16, 0.42, 1)", "conduction_bottom_at": "zone-boundary point k = (0, 0, 1.5)", "least_direct_gap_eV": 1.58, "least_direct_gap_at": "zone-boundary point k = (0, 0, 1.5)", "band_gap_with_spin_orbit_eV": 1.4, "gap_type_with_spin_orbit": "direct, or nearly so", "least_direct_gap_with_spin_orbit_eV": 1.4}, "ground_state": {"method": "r²SCAN+rVV10", "program": "dft", "energy_above_hull_meV_per_atom": 0, "band_gap_eV": 1.27, "band_gap_with_spin_orbit_eV": 1.12, "magnetic_order": "none"}, "run_times": {"this_property": ["HSE06 single point with band energies (8 atoms, 108 k-points, bands at 4 k-points): 62 s on 32 vCPUs (Intel Xeon).", "HSE06 single point with band energies (8 atoms, 16 k-points, bands at 2 k-points): 12 s on 16 vCPUs (AMD EPYC).", "HSE06+SOC single point with band energies (8 atoms, 16 k-points, bands at 2 k-points): 2.7 min on 32 vCPUs (Intel Xeon).", "Together these used 2.1 vCPU-hours."]}}